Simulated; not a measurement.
{"formula": "Ag9BS6", "space_group": "P1", "property": "quasiparticle band gap", "method": {"name": "G₀W₀ from r²SCAN with the DFT code's correction for the incomplete basis, without phonons or spin–orbit coupling, but for the values that name the coupling", "program": "The DFT code, with the basis correction from", "known_error": "In our tests on 29 compounds of Ag, G₀W₀ from r²SCAN with the basis correction and the self-energy's diagonal alone missed 16 measured band gaps by 0.2 eV on average (by 7% in the median) and by 0.4 at worst, and was too wide in 4 and too narrow in 12. It lay from 0.27 eV below to 0.70 eV above the 13 measured optical gaps, which excitons can lower, and differed from them by 9% in the median. Spin–orbit coupling was included in those tests."}, "notes": ["For the gap with spin–orbit coupling, each band edge is moved as the coupling moves it in r²SCAN.", "Coordinates of k are in the reciprocal axes of the conventional cell."], "caution": "Some of these results are doubtful; see the notes after them.", "values": {"band_gap_eV": 1.24, "gap_type": "indirect, but nearly direct", "valence_top_at": "near k = (0.1, 0.14, −0.1)", "conduction_bottom_at": "Γ", "least_direct_gap_eV": 1.26, "least_direct_gap_at": "Γ", "numerical_error_eV": 0.26, "quasiparticle_weight_at_valence_top": 0.74, "quasiparticle_weight_at_conduction_bottom": 0.77, "gap_between_the_same_states_in_r²SCAN_eV": 0.66, "gap_between_the_same_states_with_bare_exchange_eV": 6.6, "band_gap_with_spin_orbit_eV": 1.2, "valence_top_with_spin_orbit_at": "near k = (−0.15, 0.02, 0.17)", "least_direct_gap_with_spin_orbit_eV": 1.25}, "structure": {"cell": {"a": 7.466, "b": 7.469, "c": 7.486, "alpha": 90.58, "beta": 119.22, "gamma": 119.44}, "sites": [["Ag", "1a", 0, 0, 0], ["Ag", "1a", 0.0145, 0.2612, 0.3816], ["Ag", "1a", 0.3261, 0.1055, 0.4981], ["Ag", "1a", 0.339, 0.3267, 0.8968], ["Ag", "1a", 0.4026, 0.7879, 0.3891], ["Ag", "1a", 0.5687, 0.5844, 0.6983], ["Ag", "1a", 0.7537, 0.389, 0.4617], ["Ag", "1a", 0.8292, 0.8147, 0.4182], ["Ag", "1a", 0.8626, 0.3636, 0.8887], ["B", "1a", 0.3856, 0.8637, 0.9057], ["S", "1a", 0.1652, 0.7628, 1.0017], ["S", "1a", 0.186, 0.7625, 0.5896], ["S", "1a", 0.3651, 0.3875, 0.3179], ["S", "1a", 0.5949, 0.7522, 1.0084], ["S", "1a", 0.6025, 0.1794, 0.0273], ["S", "1a", 0.8698, 0.1226, 0.6392]], "relaxed_in": "r²SCAN", "starting_structure": "a guess, made by putting other elements into another crystal's structure, and relaxing or resizing it with learned potentials"}, "ground_state": {"method": "r²SCAN", "program": "dft", "energy_above_hull_meV_per_atom": 0, "band_gap_eV": 0.66, "magnetic_order": "none"}, "notes_on_the_results": {"notes": ["At their nearest, the two edges' k-points lie 0.20 Å⁻¹ apart.", "Other k-points, in another valley or along a flat band, lie so near an edge in energy that whether the gap is direct is too close to tell. Taken at face value, the valence band is 0.04 eV lower at a point near k = (−0.29, 0.14, 0.29) than at a point near k = (0.1, 0.14, −0.1).", "On 27 k-points, with the screening and the empty bands cut off at 100 eV, G₀W₀'s gap is an unconverged 0.96 eV between the final edge states. Extrapolating the mesh, from 12 and 27 points, changes that by +0.07 eV. The DFT code's own correction for the incomplete basis, taken from two further runs on that finer mesh, one without it and one with it and with the program's own choice of bands and screening cutoff, changes it by +0.21 eV. An edge lies between the mesh's points, where the correction is interpolated. The numerical error is about ±0.26 eV, mostly from the basis. The basis's share of that error isn't measured for this crystal, but is taken as 40% of the correction, and at least 0.25 eV.", "The compact d levels of Ag converge very slowly with the basis in GW, so where they form a band edge, the gap rests on the DFT code's correction for that basis, and may be off by a few tenths of an eV.", "As is usual, this G₀W₀ takes only the self-energy's diagonal, and linearises the quasiparticle equation. The weights Z are from the runs without the basis correction.", "The DFT code gives the quasiparticle levels and their correction for the basis, and our own scripts extrapolate them in k-points and interpolate them onto a denser mesh of k-points."]}, "run_times": {"this_property": ["G₀W₀@r²SCAN quasiparticle energies with their ground state (16 atoms, 12 k-points, 785 bands, 100 eV screening cutoff): 61 s on 16 vCPUs (Intel Xeon).", "G₀W₀@r²SCAN quasiparticle energies with their ground state (16 atoms, 3×3×3 k-mesh, 785 bands, 100 eV screening cutoff): 52 s on 60 vCPUs (Intel Xeon).", "r²SCAN single point with band energies, 2 runs (16 atoms, 100 k-points): 28 s (bands at 2 k-points) and 39 s (bands at 17 k-points) on 16 vCPUs (Intel Xeon).", "G₀W₀@r²SCAN quasiparticle energies without the basis correction, with their ground state (16 atoms, 3×3×3 k-mesh, 785 bands, 100 eV screening cutoff): 3.9 min on 4 vCPUs (Intel Xeon).", "G₀W₀@r²SCAN quasiparticle energies with the basis correction, with their ground state (16 atoms, 3×3×3 k-mesh, 506 bands, 100 eV screening cutoff): 4.4 min on 4 vCPUs (Intel Xeon).", "r²SCAN+SOC single point with band energies (16 atoms, 48 k-points, with a search for the band edges over many further k-points): 45 s on 16 vCPUs (Intel Xeon).", "Together these used 2.2 vCPU-hours."]}}